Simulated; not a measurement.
{"series": "Ideal strengths of 2H-MoS2", "what_changes": "the load", "about": "These values are gathered from the members' own records, and the series may have further members that aren't given here. A pair of members is compared in the methods that have both. The methods disagree on it if two put it in opposite orders, each by more than any stated margin, and it's otherwise too close to tell if one is within that margin. Signs are counted likewise. A percentage is null where the mean size is within the margin. Agreement between methods doesn't show that they're right.", "quantities": [{"quantity": "the peak stress, in GPa", "methods_and_checks": [{"for": ["tension along [0 0 0 1]", "tension along [1 0 -1 0]", "tension along [2 -1 -1 0]"], "about": "The ideal strength is the first peak of the true stress against the engineering strain, along a path that keeps the cell's periodicity and the symmetry that the load leaves. It is an upper bound for a crystal with no defects, and real ones usually fail far below it. Each functional followed its own path in VASP 6.6.1 (a patched build), but any value of HSE06's is an estimate from a single point. On the cases calculated so far, the main method missed its check against published measurements, most of them taken from abstracts or at second hand: the limit in tension should be at least the strength of the best whiskers, nanowires and sheets, and was 2.4 times that at the median of 31 axes. But it was over 10% below in 5, mostly fcc metals along [1 1 0], whose measurements are themselves doubtful. Over all, the order was right in 84% of the pairs whose measurements differ by over 30%. "}, {"for": ["shear on (0 0 0 1) along [1 -1 0 0]", "shear on (0 0 0 1) along [2 -1 -1 0]", "shear on (1 0 -1 0) along [-1 2 -1 0]"], "about": "The ideal strength is the first peak of the true stress against the engineering strain, along a path that keeps the cell's periodicity and the symmetry that the load leaves. It is an upper bound for a crystal with no defects, and real ones usually fail far below it. Each functional followed its own path in VASP 6.6.1 (a patched build), but any value of HSE06's is an estimate from a single point. On the cases calculated so far, the main method missed its check against published measurements, most of them taken from abstracts or at second hand: a crystal's lowest limit in shear differed from the stress at an indenter's first pop-in by 38% (1.9 GPa) at the median of 22 crystals, and was the higher in 12, and the order was right in 83% of the pairs whose measurements differ by over 30%. "}], "members": [{"member": "tension along [0 0 0 1]", "r2SCAN+rVV10": 1.8}, {"member": "tension along [1 0 -1 0]", "r2SCAN+rVV10": 26.0, "rev-vdW-DF2": 25.4, "optB88-vdW": 24.1, "HSE06": 26.5}, {"member": "tension along [2 -1 -1 0]", "note": "In r²SCAN+rVV10 the structure changes abruptly, or the stress dips, just past 15.0% strain and 17.3 GPa, so its highest stress may be another form's. In rev-vdW-DF2 the structure changes abruptly, or the stress dips, just past 14.7% strain and 15.9 GPa, so its highest stress may be another form's. In optB88-vdW the structure changes abruptly, or the stress dips, just past 14.4% strain and 15.3 GPa, so its highest stress may be another form's.", "r2SCAN+rVV10": 18.3, "rev-vdW-DF2": 16.6, "optB88-vdW": 16.6, "HSE06": 19.3}, {"member": "shear on (0 0 0 1) along [1 -1 0 0]", "r2SCAN+rVV10": 0.57}, {"member": "shear on (0 0 0 1) along [2 -1 -1 0]", "r2SCAN+rVV10": 0.65}, {"member": "shear on (1 0 -1 0) along [-1 2 -1 0]", "note": "In r²SCAN+rVV10 the path becomes unstable at about 14.5% strain and 9.98 GPa, which is 89% of its highest stress, by a long elastic wave that runs along about (-0.7, 0, 0.7) in x, y and z and moves the atoms along (0, 1, 0). Beyond that the crystal would leave this path. It may fail there, or turn into a less symmetric form that carries more, which wasn't followed.", "r2SCAN+rVV10": 11.3, "rev-vdW-DF2": 10.4, "optB88-vdW": 10.1, "HSE06": 12.1}]}, {"quantity": "the strain at the peak, in per cent", "methods_and_checks": [{"for": ["tension along [0 0 0 1]", "tension along [1 0 -1 0]", "tension along [2 -1 -1 0]"], "about": "The ideal strength is the first peak of the true stress against the engineering strain, along a path that keeps the cell's periodicity and the symmetry that the load leaves. It is an upper bound for a crystal with no defects, and real ones usually fail far below it. Each functional followed its own path in VASP 6.6.1 (a patched build), but any value of HSE06's is an estimate from a single point. On the cases calculated so far, the main method missed its check against published measurements, most of them taken from abstracts or at second hand: the limit in tension should be at least the strength of the best whiskers, nanowires and sheets, and was 2.4 times that at the median of 31 axes. But it was over 10% below in 5, mostly fcc metals along [1 1 0], whose measurements are themselves doubtful. Over all, the order was right in 84% of the pairs whose measurements differ by over 30%. "}, {"for": ["shear on (0 0 0 1) along [1 -1 0 0]", "shear on (0 0 0 1) along [2 -1 -1 0]", "shear on (1 0 -1 0) along [-1 2 -1 0]"], "about": "The ideal strength is the first peak of the true stress against the engineering strain, along a path that keeps the cell's periodicity and the symmetry that the load leaves. It is an upper bound for a crystal with no defects, and real ones usually fail far below it. Each functional followed its own path in VASP 6.6.1 (a patched build), but any value of HSE06's is an estimate from a single point. On the cases calculated so far, the main method missed its check against published measurements, most of them taken from abstracts or at second hand: a crystal's lowest limit in shear differed from the stress at an indenter's first pop-in by 38% (1.9 GPa) at the median of 22 crystals, and was the higher in 12, and the order was right in 83% of the pairs whose measurements differ by over 30%. "}], "members": [{"member": "tension along [0 0 0 1]", "r2SCAN+rVV10": 11.3, "rev-vdW-DF2": 10.0, "optB88-vdW": 12.5}, {"member": "tension along [1 0 -1 0]", "r2SCAN+rVV10": 25.0, "rev-vdW-DF2": 27.5, "optB88-vdW": 25.0}, {"member": "tension along [2 -1 -1 0]", "note": "In r²SCAN+rVV10 the structure changes abruptly, or the stress dips, just past 15.0% strain and 17.3 GPa, so its highest stress may be another form's. In rev-vdW-DF2 the structure changes abruptly, or the stress dips, just past 14.7% strain and 15.9 GPa, so its highest stress may be another form's. In optB88-vdW the structure changes abruptly, or the stress dips, just past 14.4% strain and 15.3 GPa, so its highest stress may be another form's.", "r2SCAN+rVV10": 20.0, "rev-vdW-DF2": 19.7, "optB88-vdW": 22.5}, {"member": "shear on (0 0 0 1) along [1 -1 0 0]", "r2SCAN+rVV10": 5.2, "rev-vdW-DF2": 5.2, "optB88-vdW": 5.2}, {"member": "shear on (0 0 0 1) along [2 -1 -1 0]", "r2SCAN+rVV10": 7.0, "rev-vdW-DF2": 7.0, "optB88-vdW": 7.0}, {"member": "shear on (1 0 -1 0) along [-1 2 -1 0]", "note": "In r²SCAN+rVV10 the path becomes unstable at about 14.5% strain and 9.98 GPa, which is 89% of its highest stress, by a long elastic wave that runs along about (-0.7, 0, 0.7) in x, y and z and moves the atoms along (0, 1, 0). Beyond that the crystal would leave this path. It may fail there, or turn into a less symmetric form that carries more, which wasn't followed.", "r2SCAN+rVV10": 21.0, "rev-vdW-DF2": 19.2, "optB88-vdW": 21.0}], "agreement": {"margin": 2.0, "all methods": {"on_each_member's_sign": {"agree": 6, "disagree": 0}, "on_each_pair's_order": {"agree": 13, "disagree": 0, "too_close_to_tell": 2}}, "rev-vdW-DF2 against r2SCAN+rVV10": {"on_each_member's_sign": {"agree": 6, "disagree": 0}, "on_each_pair's_order": {"agree": 13, "disagree": 0, "too_close_to_tell": 2}, "mean_difference": -0.15, "mean_absolute_difference_as_percent_of_the_mean_size": 6.6, "mean_absolute_difference_in_changes_between_members_as_percent_of_their_mean_size": 17.2}, "optB88-vdW against r2SCAN+rVV10": {"on_each_member's_sign": {"agree": 6, "disagree": 0}, "on_each_pair's_order": {"agree": 13, "disagree": 0, "too_close_to_tell": 2}, "mean_difference": 0.617, "mean_absolute_difference_as_percent_of_the_mean_size": 4.1, "mean_absolute_difference_in_changes_between_members_as_percent_of_their_mean_size": 10.8}}}]}